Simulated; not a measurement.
{"what": "One O atom of 5 eV hits a rearranged form of amorphous SiO₂ with F, along the normal, as an ion from a plasma would", "aimed_at": "a point 0.1 Å from the highest Si atom", "series": "Other records change one of the energy, the projectile, the angle, the aim and the surface.", "method": "Born–Oppenheimer dynamics on r²SCAN forces from plane-wave PAW DFT in VASP, at a cutoff of 400 eV, with the PAW files O_GW_new, Si_GW, H_GW and F_GW_new, the Γ point, Gaussian smearing of 0.08 eV and no dipole correction. Our script moved the atoms by velocity Verlet, with a varying time step. The slab was relaxed in r²SCAN, to forces of 0.12 eV/Å, and starts at rest, with no thermal or zero-point motion. The O arrives as a neutral atom with 5 eV far from the surface, and stands for an ion that has been neutralised on its way in. It starts spin-polarised, and the total spin is free to change. A lower spin is tried as it nears an atom, and is taken once it's the lower state, with the difference going into the projectile's motion. The atoms at the slab's back are on weak springs, with friction and a mass of at least 16 daltons, so that they take up the shock as a deep solid would. Atoms over 6.8 Å to the side of the first contact have a weaker friction, which takes up what would have spread sideways, unless the projectile has touched them or they're off their sites. Spin-polarised states are tried as atoms come loose. They're also tried every 70 steps while a bond is broken. If a trial's state is lower, and the atom or group that gains the moment is loose, that gets the difference back as motion, having been pulled back by too high a state. Otherwise the difference is lost. Whatever comes clear of the slab is taken out of the cell, and its energy is corrected for the rest of its way by calculating it and the slab apart. The run ends 60 fs after the last atom had 1 eV or was on its way out, or at a limit of time or steps. It goes on for up to 510 fs after the hardest collision while a halogen, or a projectile heavier than He, is driven in and most of the energy is potential, since it may then rebound. If a bond has changed, an atom other than H is over 2 Å from its place, or the slab has gained or lost an atom, it's then relaxed with its back held, which is a sudden quench.", "surface": "The slab was cut from a glass that the learned potential PET-MAD-S 1.6 quenched from the melt, and that r²SCAN+rVV10 relaxed to zero stress. Its lower part is held, and the cut bonds there are capped with H or OH. That potential chose which silanols to condense, and annealed the top, and r²SCAN+rVV10 then chose among several forms. F took the place of every silanol's OH, and one Si bears two. This is one patch of 1.5 nm² of one glass, whose sites differ from each other and from other patches'. It has strained small rings, and hollows about 5 Å deep. Its highest filled level lies at its back. All that, and any count in its name, describes the surface as it was first made. A further search with nothing added, on learned potentials and then in DFT, found a rearranged form, which is the start here. Its energy against the first, in eV a cell, is -1.61 in r²SCAN+rVV10, -1.81 in RPBE and -1.60 in rev-vdW-DF2. Back bonds broken: 3 Si–O. New ones: 3 Si–O. A real surface needn't have this form. For this impact it was repeated sideways, to 2 times the area. The cell is Si₅₈O₁₀₈F₁₂H₁₂, over 290 Å², and 10.7 Å thick. Here only 38 atoms count as its back, and the rest are free.", "known_errors": "This is one trajectory, and no yield or mean. The first collision changes smoothly with the aim and the energy, but what leaves and what damage stays can change wholly with a shift of a few tenths of an Å, as a real surface's vibrations would bring. The surface is undamaged, where one under a plasma is soon disordered. The electrons stay in their ground state, so an ion's neutralisation energy and any heating of the electrons are left out. Along the part of its path that lies no more than 1 Å outside the slab, Lindhard and Scharff's formula puts the projectile's loss to them at 0.2 eV (4% of its energy), which is only a rough guide for so slow an atom, and ignores the slab's gap, which should lessen it. A real atom needs spin–orbit coupling to change its total spin, and so may well keep it through a collision in which this one loses it. The usual cells' sizes and frictions were tested with the learned potential NEP89 and a ZBL repulsion, on 780 impacts of Ar at 25 to 75 eV on 13 surfaces, against cells of about 800 to 1,500 atoms, which for the amorphous ones were wider but no deeper. The projectile's fate was the same in 97%, and the energy that it kept differed by a mean 0.4% of the impact's. Where either cell lost an atom off its top, both lost as many in about 70%. The counts of broken bonds differed by 28% of their mean. This sort of impact hasn't been checked against measurements.", "doubts": ["Some of these results are doubtful; see the notes after them."], "depths": "Depths count down from the host's top, which is the highest atom of its own elements in the slab at rest, outside any loose molecule, and are negative above that. Bonds are judged by distance.", "first_atoms_near_the_line_of_flight_in_r²SCAN": [{"atom": "F", "depth_Å": -0.84, "off_the_line_by_Å": 0.89, "bonded_to": "1 Si", "its_shortest_bond_Å": 1.57, "Bader_charge_e": -0.82}, {"atom": "Si", "depth_Å": 0.43, "off_the_line_by_Å": 0.1, "bonded_to": "3 O and 1 F", "its_shortest_bond_Å": 1.57, "Bader_charge_e": 3.24}, {"atom": "O", "depth_Å": 0.0, "off_the_line_by_Å": 1.64, "bonded_to": "2 Si", "its_shortest_bond_Å": 1.61, "Bader_charge_e": -1.61}, {"atom": "O", "depth_Å": 0.82, "off_the_line_by_Å": 1.48, "bonded_to": "2 Si", "its_shortest_bond_Å": 1.61, "Bader_charge_e": -1.61}], "outcome_in_r²SCAN": "The O stays, and once relaxed lies 0.4 Å above the host's top, bonded to 1 Si and 1 O (1.45 to 1.66 Å). Nothing leaves within 233 fs. Once relaxed, atoms of the slab that have moved by over 1 Å: none. The furthest move is 0.93 Å. Bonds between its remaining atoms that are broken: 1 Si–O. New ones: none.", "the_trajectory_in_r²SCAN": {"fs": 233, "steps": 98, "the_projectile's_greatest_depth_Å": -0.08, "its_closest_approaches_Å": {"F": 1.6, "O": 1.32, "Si": 1.52}, "greatest_kinetic_energy_of_one_of_the_slab's_atoms_eV": {"O": {"in_the_trajectory": 1.1, "from_a_head-on_collision_of_two_free_atoms": 5.0}, "Si": {"in_the_trajectory": 0.99, "from_a_head-on_collision_of_two_free_atoms": 4.62}, "F": {"in_the_trajectory": 1.65, "from_a_head-on_collision_of_two_free_atoms": 4.96}}, "where_the_energy_is_at_the_end_eV": {"the_motion_of_all_that_left": 0.0, "the_motion_of_all_that_stayed": 2.39, "potential_energy": 2.02, "taken_up_by_friction": 0.53, "lost_in_changes_of_electronic_state": 0.18, "lost_by_the_total's_error": -0.13}, "some_steps": {"columns": ["fs", "the projectile's depth, Å", "its kinetic energy, eV", "its nearest atom, Å", "the slab's kinetic energy, eV", "the potential energy, eV"], "rows": [[1.2, -3.55, 5.02, "F 2.85", 0.0, -0.02], [9.3, -2.92, 4.95, "F 2.26", 0.0, 0.04], [17.7, -2.3, 3.85, "F 1.73", 0.08, 1.04], [21.9, -2.04, 2.53, "F 1.61", 0.52, 1.94], [30.7, -1.64, 1.79, "F 1.72", 1.48, 1.54], [45.0, -1.15, 1.31, "Si 1.70", 1.77, 1.69], [66.5, -0.82, 0.4, "O 1.81", 1.06, 3.33], [92.8, -0.48, 0.68, "O 1.39", 2.43, 1.64], [118.5, -0.41, 0.6, "O 1.47", 1.87, 2.29], [156.3, -0.6, 0.22, "O 1.47", 2.33, 2.17], [198.7, -0.23, 0.07, "O 1.61", 2.55, 1.98]]}}, "the_hardest_collision": {"about": "The step with the greatest force on the projectile, before anything had left. Its potential energy counts from the slab at rest and the projectile far away, and is a single point in each method on r²SCAN's structures.", "fs": 21.9, "depth_Å": -2.04, "nearest_atom": "F", "distance_Å": 1.61, "r²SCAN_force_eV_per_Å": 8.5, "the_projectile's_kinetic_energy_eV": 2.53, "potential_energy_eV": {"r²SCAN": 1.76, "r²SCAN+rVV10": 1.71, "PBEsol": 1.34, "RPBE": 1.8}, "the_methods'_spread": "0.46 eV, which is 9% of the impact's energy"}, "afterwards": {"about": "The slab was relaxed in r²SCAN to forces of 0.06 eV/Å, which can leave a few tenths of an eV of strain. The lasting energy is that of this slab over the untouched slab's and the free projectile's. The other methods' are single points on r²SCAN's structures.", "lasting_energy_eV (negative is downhill)": {"r²SCAN": -0.97, "r²SCAN+rVV10": -1.01, "PBEsol": -1.75, "RPBE": -1.18}, "methods_on_its_sign": "they agree", "the_projectile's_place": "-0.91 0.51 0.41"}, "starting_structure": {"about": "36 atoms at and beneath the first contact, relaxed in r²SCAN. All places are in Cartesian Å, with x and y from the aim, and z from the host's top. The line of flight crosses x = y = 0 at z = -0.43.", "cell": [[11.864, 12.041, 0.0], [-12.232, 12.041, 0.0], [0.0, 0.0, 24.7]], "r²SCAN_gap_on_these_k-points_eV": 6.52, "atoms": ["F 0.50 -0.74 0.84", "F -3.69 2.02 0.21", "O -1.56 0.50 0.00", "Si -0.09 -0.03 -0.43", "F 3.45 0.91 -0.51", "Si -2.84 1.12 -0.76", "O 0.88 1.19 -0.82", "O 2.52 3.25 -1.22", "O -3.81 -0.07 -1.27", "Si 2.33 1.65 -1.35", "F -3.66 -2.64 -1.39", "O -0.21 -1.11 -1.64", "O -2.27 1.99 -1.99", "O -3.66 4.17 -2.00", "Si -3.74 -1.34 -2.26", "Si 2.75 4.45 -2.29", "O 1.31 5.00 -2.78", "Si -2.58 3.32 -2.86", "O 2.48 1.29 -2.91", "Si -0.78 -1.40 -3.13", "O -1.18 4.07 -3.13", "O -5.10 -1.45 -3.13", "O -2.39 -1.25 -3.16", "O 4.81 0.17 -3.39", "O -0.34 -2.90 -3.55", "O 3.59 3.91 -3.60", "Si 0.00 5.01 -3.73", "Si 3.38 0.58 -4.04", "O -0.12 -0.36 -4.19", "O -3.24 2.88 -4.27", "O -4.75 0.74 -4.32", "Si -0.84 -4.14 -4.48", "O 2.50 -0.69 -4.56", "Si 1.06 -0.43 -5.29", "O 1.18 0.94 -6.14", "O 0.75 -1.59 -6.35"]}, "notes_on_the_results": {"doubts": ["The total energy rose by up to 0.13 eV (3% of the impact's energy)."]}, "run_times": ["r²SCAN relaxation in VASP, 2 runs (190 atoms): 3,731 to 4,796 s each on 32 vCPUs (AMD EPYC, Intel Xeon).", "single points of a free atom or molecule in VASP, in several spin states (r²SCAN) (1 atoms): 85 s on 16 vCPUs (AMD EPYC).", "a leg of a r²SCAN trajectory in VASP, 5 runs (191 atoms): 591 to 9,527 s each on 32 vCPUs (AMD EPYC, Intel Xeon).", "single points in VASP (r²SCAN, r²SCAN+rVV10, PBEsol, RPBE), 3 runs (190 to 191 atoms): 677 to 3,589 s each on 32 vCPUs (AMD EPYC).", "single points of a free atom or molecule in VASP, in several spin states (r²SCAN, r²SCAN+rVV10, PBEsol, RPBE) (1 atoms): 234 s on 16 vCPUs (AMD EPYC).", "r²SCAN relaxation in VASP, after an impact (191 atoms): 6,537 s on 32 vCPUs (AMD EPYC).", "r²SCAN single point in VASP, with Bader's charges by critic2 (190 atoms): 680 s on 32 vCPUs (AMD EPYC)."]}